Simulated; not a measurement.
{"formula": "Ba2BiAlS5", "space_group": "Pnma", "property": "band gap", "method": {"name": "HSE06, without phonons or spin–orbit coupling, but for the values that name the coupling", "program": "dft", "known_error": "In our tests on 56 compounds of Tl, Pb or Bi, HSE06 without spin–orbit coupling missed the measured gap by 0.5 eV on average, and was usually too wide."}, "notes": ["HSE06's band edges were sought on its k-mesh, at points where the ground state's bands lie at or near their edges, and where its own levels pointed to a narrower gap. So a place that symmetry doesn't fix is usually taken from those bands, and is only rough.", "The change that spin–orbit coupling makes to the gap is from HSE06 made self-consistent with it.", "HSE06's band edges weren't searched for again with the coupling, so its gap with that may really be narrower.", "In our tests on 16 gaps under 4 eV, HSE06 with the coupling was 0.2 eV narrower than measured on average, and it can be 1 eV narrower in an ionic crystal.", "Coordinates of k are in the reciprocal axes of the conventional cell."], "caution": "The crystal's structure or ground state is in some doubt; see the notes after the results.", "values": {"band_gap_eV": 3.32, "gap_type": "indirect", "valence_top_at": "zone-boundary point k = (0, 0.5, 0.5)", "conduction_bottom_at": "near k = (0, 0, 0.31)", "least_direct_gap_eV": 3.4, "least_direct_gap_at": "near k = (0, 0, 0.31)", "band_gap_with_spin_orbit_eV": 2.91, "least_direct_gap_with_spin_orbit_eV": 2.99}, "structure": {"cell": {"a": 12.151, "b": 8.916, "c": 8.901}, "sites": [["Ba", "8d", 0.1774, 0.0094, 0.114], ["Bi", "4c", 0.4842, 0.25, 0.9595], ["Al", "4c", 0.4054, 0.25, 0.3246], ["S", "4c", 0.0046, 0.25, 0.9695], ["S", "4c", 0.2265, 0.25, 0.3781], ["S", "4c", 0.2859, 0.25, 0.869], ["S", "8d", 0.0549, 0.5506, 0.6768]], "relaxed_in": "r²SCAN+rVV10", "starting_structure": "a guess, made by putting other elements into another crystal's structure, and relaxing or resizing it with learned potentials"}, "ground_state": {"method": "r²SCAN+rVV10", "program": "dft", "energy_above_hull_meV_per_atom": 0, "band_gap_eV": 2.81, "band_gap_with_spin_orbit_eV": 2.42, "magnetic_order": "none"}, "notes_on_the_results": {"notes": ["The remaining notes are on the crystal's structure and ground state.", "The ground state's band edges weren't searched for again with spin–orbit coupling, so its gap with that may be too wide."]}, "run_times": {"this_property": ["HSE06 single point with band energies, 2 runs (36 atoms): 25 s (4 k-points, bands at 2 k-points) and 32 s (8 k-points, bands at 5 k-points) on 32 vCPUs (AMD EPYC).", "HSE06+SOC single point with band energies (36 atoms, 4 k-points, bands at 2 k-points): 87 s on 32 vCPUs (AMD EPYC).", "Together these used 77 vCPU-minutes."]}}